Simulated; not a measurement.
{"formula": "Fr2K4Zn2O5", "space_group": "C2/m", "property": "Bader charges", "method": {"name": "r²SCAN, with Bader's analysis of the density", "program": "our DFT code", "known_error": "In our tests on over 100 crystals, our DFT code's and VASP's mean charges of an element differed by 0.01 e in the median, and by about 0.3 e at most, in perchlorates, where our DFT code's match a calculation with all the electrons."}, "notes": ["A Bader charge is not an oxidation state: in a salt it's usually smaller, and in an alloy it also counts how the atoms share the space.", "Our own script averages the atoms' charges, and gives any maximum of the density on a bond between two like atoms of a non-metal or metalloid to those atoms.", "The values leave out spin–orbit coupling.", "The remaining notes are on the crystal's structure and ground state.", "Nearly all the compounds of Fr from which the hull is built are copies of like elements' compounds, so a missing competing phase is likelier than usual.", "The gap of an oxide of Zn, Cd, In or tetravalent Sn in r²SCAN is often half the real one."], "structure": {"cell": {"a": 7.025, "b": 11.461, "c": 6.927, "beta": 89.5}, "sites": [["Fr", "4i", 0.3261, 0, 0.2963], ["K", "4g", 0, 0.2315, 0], ["K", "4h", 0, 0.2254, 0.5], ["Zn", "4i", 0.199, 0, 0.806], ["O", "2a", 0, 0, 0], ["O", "8j", 0.2123, 0.3534, 0.2707]], "relaxed_in": "r²SCAN", "starting_structure": "a guess, made by putting other elements into another crystal's structure, with its cell estimated from like compounds, by learned potentials and a fit to DFT's volumes"}, "values": {"mean_charges_e": {"Fr": 0.79, "K": 0.8, "Zn": 1.06, "O": -1.38}, "mean_basin_volumes_Å3": {"Fr": 39.0, "K": 19.7, "Zn": 14.4, "O": 18.6}}, "ground_state": {"method": "r²SCAN", "program": "our DFT code", "energy_above_hull_meV_per_atom": 0, "magnetic_order": "none"}, "run_times": {"this_property": ["Our DFT code, r²SCAN single point with Bader charges (13 atoms, 144 k-points): 76 s on 4 vCPUs (Intel Xeon)."]}}